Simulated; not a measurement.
{"property": "energy of slip along a plane", "host": "Re", "host_structure": "hcp", "slip": "slip by 1/3[-1 2 -1 0] on (1 0 -1 0)", "condition": "−3% of normal strain", "series": ["The slip by 1/3[-1 2 -1 0] on (1 0 -1 0) in hcp Re, by normal strain"], "definition": "It's the generalised stacking-fault energy: the excess over the perfect crystal, for each unit of area, as the crystal above a plane slips on that below. Its highest value is the unstable fault energy, and isn't a dislocation's Peierls barrier. On the straight path the atoms and the cell relax only along the normal. Its second half mirrors its first. No atom relaxes along the vector, and the plane keeps its smallest cell, so a lower route may exist. The strain lies along the normal, with the plane's lattice held. Every functional's energy is at r²SCAN's constant normal stress, and counts the work done against that, which is most of the strain's effect, so their agreement on it says little.", "method": "r²SCAN, with plane waves and PAW, in a leaning periodic cell of 18 atoms with no vacuum, and one slip plane in its 21 Å. The learned potential PET-MAD mapped 121 shifts, up to 1.0 Å to either side of the straight path, in the unstrained neutral crystal. It found no route over 4% lower, and r²SCAN's top fell by under 2% when it was shaken and freed sideways. The plane waves faded out smoothly about a cutoff of 420 eV, with Gaussian smearing of 0.2 eV, and energies are taken to zero width. It was relaxed on 17×10×2 k-points, and its energy is on 31×19×4. The DFT code's search for lower electronic states ran on each final structure, on the coarser mesh, and included magnetic ones. PBEsol, RPBE and LDA repeated the highest points as single points on r²SCAN's structures, at 330, 330 and 330 eV. The structures were scaled by 0.997 for PBEsol, 1.009 for RPBE and 0.992 for LDA, which brings the pure host to that functional's own volume. There is no spin–orbit coupling, and no vibration or temperature. Neighbours are listed out to 3.34 Å, or to 1.22 times the nearest one's distance if that is more.", "known_errors": "The energy of slip hasn't been checked against measurements. Cells half as long again moved six curves' tops by 0.3% on average. A search on a wider grid, with about four times the points, found no lower unbroken path for any of 20 curves drawn at random. The effect of strain or of carriers hasn't been checked against measurements.", "geometry_r2SCAN": {"vector_in_the_printed_cells_ang": [-2.759, 0.0, 0.0], "its_length_ang": 2.759, "gap_between_the_atomic_planes_ang": 1.568}, "straight_path": {"highest_energy_mJ_per_m2": {"r2SCAN": 1393, "PBEsol": 1458, "RPBE": 1356, "LDA": 1469}, "agreement": "The methods agree on the sign. They span 113, or 8% of their mean size.", "its_share_of_the_vector": 0.5, "steepest_slope_r2SCAN_GPa": 20.86, "curve_r2SCAN": {"share_of_the_vector": [0.1, 0.2, 0.3, 0.4, 0.5], "energy_mJ_per_m2": [267, 816, 1205, 1346, 1393], "restoring_stress_GPa": [17.17, 19.59, 8.4, 3.23, 0.0], "expansion_along_the_normal_ang": [0.02, 0.06, 0.12, 0.18, 0.2], "shortest_distance_across_the_plane_ang": ["Re–Re 2.59", "Re–Re 2.53", "Re–Re 2.51", "Re–Re 2.50", "Re–Re 2.49"]}, "at_the_highest_point_r2SCAN": {"on_the_coarser_mesh_mJ_per_m2": 1392, "nearest_inequivalent_atoms": [{"element": "Re", "height_ang": -3.97, "neighbours_ang": "2 Re at 2.658, 2 Re at 2.687, 2 Re at 2.707, 4 Re at 2.741, 2 Re at 2.759", "bader_charge_e": 0.0}, {"element": "Re", "height_ang": -3.17, "neighbours_ang": "2 Re at 2.674, 2 Re at 2.708, 6 Re at 2.742, 2 Re at 2.759", "bader_charge_e": 0.0}, {"element": "Re", "height_ang": -1.7, "neighbours_ang": "1 Re at 2.495, 2 Re at 2.658, 2 Re at 2.674, 2 Re at 2.759, 4 Re at 2.772", "bader_charge_e": -0.02}, {"element": "Re", "height_ang": -0.8, "neighbours_ang": "1 Re at 2.495, 2 Re at 2.745, 2 Re at 2.759, 4 Re at 2.772, 4 Re at 3.070", "bader_charge_e": 0.03}], "cell_ang": [[2.759, 0.0, 0.0], [0.0, 4.461, 0.0], [0.0, 0.0, 21.055]], "atoms_ang": ["Re 0.000 3.346 0.763", "Re 1.379 1.115 1.516", "Re 1.379 3.346 3.075", "Re 0.000 1.115 3.848", "Re 0.000 3.346 5.381", "Re 1.379 1.115 6.179", "Re 1.379 3.346 7.654", "Re 0.000 1.115 8.551", "Re 1.379 3.346 10.148", "Re 0.000 1.115 11.046", "Re 0.000 3.346 12.521", "Re 1.379 1.115 13.318", "Re 1.379 3.346 14.851", "Re 0.000 1.115 15.624", "Re 0.000 3.346 17.184", "Re 1.379 1.115 17.937", "Re 1.379 3.346 19.503", "Re 0.000 1.115 20.252"]}}, "perfect_crystal_r2SCAN": {"space_group": "P6_3/mmc (194)", "unstrained_cell_to_which_the_indices_refer": {"a_ang": 2.759, "b_ang": 2.759, "c_ang": 4.461, "alpha": 90.0, "beta": 90.0, "gamma": 120.0}, "bulk_modulus_at_fixed_shape_and_sites_GPa": 387, "stress_xx_yy_zz_GPa_tension_positive": [-9.9, -7.2, -21.6], "atoms": [{"element": "Re", "neighbours_ang": "4 Re at 2.697, 6 Re at 2.727, 2 Re at 2.759", "bader_charge_e": 0.0}]}, "run_times": ["r²SCAN relaxation of the perfect crystal, in the DFT code (2 atoms): 23 s on 8 vCPUs (AMD EPYC).", "a search of paths of slip on the learned potential PET-MAD (10 atoms): 23 s on 16 vCPUs (AMD EPYC).", "r²SCAN single points of the perfect crystal, in the DFT code (18 atoms): 630 s on 8 vCPUs (Intel Xeon).", "r²SCAN relaxations and single points along a slip, in the DFT code, in which at least one calculation stopped for want of memory (18 atoms): 3,437 s on 16 vCPUs (AMD EPYC 9755).", "r²SCAN relaxations and single points along a slip, in the DFT code (18 atoms): 439 s on 16 vCPUs (AMD EPYC).", "PBEsol search for the perfect crystal's volume, in the DFT code (2 atoms): 11 s on 8 vCPUs (AMD EPYC).", "PBEsol single points on r²SCAN's structures, in the DFT code (18 atoms): 139 s on 16 vCPUs (AMD EPYC).", "RPBE search for the perfect crystal's volume, in the DFT code (2 atoms): 14 s on 8 vCPUs (AMD EPYC).", "RPBE single points on r²SCAN's structures, in the DFT code (18 atoms): 213 s on 16 vCPUs (AMD EPYC 9755).", "LDA search for the perfect crystal's volume, in the DFT code (2 atoms): 24 s on 8 vCPUs (Intel Xeon).", "LDA single points on r²SCAN's structures, in the DFT code (18 atoms): 273 s on 16 vCPUs (Intel Xeon 6975P-C)."]}